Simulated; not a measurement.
{"formula": "Ag3PO4", "space_group": "C2/c", "property": "Seebeck coefficient against doping and temperature", "of": {"carriers": "holes"}, "method": {"name": "Boltzmann equation at a constant relaxation time, on r²SCAN's bands with spin–orbit coupling", "program": "The DFT code and BoltzTraP2 26.3.1", "known_error": "In our tests on 18 doped crystals with gaps under 1 eV in r²SCAN, it missed 76 measured coefficients by 24 μV/K in the median, and nine in ten by under 100."}, "notes": ["BoltzTraP2 interpolated the bands from 227 k-points that symmetry leaves distinct, and misses further points near the edges by about 1 meV.", "Each mass is that of one parabolic band with as many holes and the same conductivity or Seebeck coefficient. Those are of the holes alone, and count the undoped crystal's own among them.", "The values without an axis are for grains of all orientations side by side. In so low a symmetry the axes are the conductivity's principal ones, which are found anew at each doping and temperature.", "While one sign of carrier conducts, the coefficient depends on how the relaxation time changes with energy, and not on its length. The second set of values has scattering in proportion to the density of states, which in doped crystals missed measurements by more, nearly always falling short, and sometimes had the wrong sign.", "The highest power factor is sought among the dopings of 10¹⁷ to 10²¹ per cm³ that give the coefficient the carriers' own sign, and leave the Fermi level within 0.5 eV of the gap.", "Doping only moves the Fermi level in the static crystal's bands, which is crude at 10²¹ per cm³. Phonon drag and polarons are left out, and whether the crystal can be so doped or so heated isn't calculated.", "The remaining notes are on the crystal's structure and ground state.", "r²SCAN puts Cu's and Ag's filled d levels too high, so such a compound's gap is typically 0.8 to 1.5 eV too narrow, and can close."], "caution": "Some of these results are doubtful; see the notes after them.", "values": {"net_doping_per_cm3": [1e+18, 1e+19, 1e+20, 1e+21], "seebeck_coefficient_microvolt_per_K": {"300 K": [623, 425, 234, 82], "600 K": [673, 510, 314, 127], "900 K": [-201, 412, 352, 160]}, "seebeck_coefficient_with_scattering_by_density_of_states_microvolt_per_K": {"300 K": [561, 364, 176, 41], "600 K": [361, 450, 258, 81], "900 K": [-463, -156, 287, 114]}, "seebeck_coefficient_by_axis_microvolt_per_K": {"best conducting": {"300 K": [626, 429, 238, 85], "600 K": [677, 512, 315, 126], "900 K": [-186, 421, 351, 157]}, "second": {"300 K": [623, 426, 234, 82], "600 K": [668, 511, 315, 129], "900 K": [-240, 392, 353, 161]}, "third": {"300 K": [615, 418, 226, 75], "600 K": [670, 505, 309, 129], "900 K": [-178, 416, 353, 164]}}, "conductivity_over_relaxation_time_1e18_per_ohm_m_s": {"300 K": [0.016, 0.16, 1.6, 13], "600 K": [0.013, 0.13, 1.3, 11], "900 K": [0.083, 0.12, 1.0, 8.8]}, "conductivity_over_relaxation_time_by_axis_1e18_per_ohm_m_s": {"best conducting": {"300 K": [0.023, 0.23, 2.3, 21], "600 K": [0.02, 0.2, 1.9, 17], "900 K": [0.12, 0.18, 1.5, 13]}, "second": {"300 K": [0.013, 0.13, 1.3, 11], "600 K": [0.011, 0.11, 1.0, 9.0], "900 K": [0.076, 0.099, 0.83, 7.2]}, "third": {"300 K": [0.012, 0.12, 1.1, 8.7], "600 K": [0.0094, 0.091, 0.89, 7.4], "900 K": [0.054, 0.081, 0.7, 6.0]}}, "undoped_seebeck_coefficient_microvolt_per_K": {"600 K": -375, "900 K": -301}, "undoped_seebeck_coefficient_with_scattering_by_density_of_states_microvolt_per_K": {"600 K": -654, "900 K": -456}, "undoped_seebeck_coefficient_by_axis_microvolt_per_K": {"best conducting": {"600 K": -364, "900 K": -290}, "second": {"600 K": -419, "900 K": -330}, "third": {"600 K": -338, "900 K": -283}}, "undoped_conductivity_over_relaxation_time_1e18_per_ohm_m_s": {"600 K": 0.0047, "900 K": 0.097}, "undoped_conductivity_over_relaxation_time_by_axis_1e18_per_ohm_m_s": {"best conducting": {"600 K": 0.0067, "900 K": 0.14}, "second": {"600 K": 0.0043, "900 K": 0.09}, "third": {"600 K": 0.003, "900 K": 0.063}}, "undoped_carriers_of_each_sign_per_cm3": {"600 K": 7.7e+16, "900 K": 1.7e+18}, "fermi_level_below_the_valence_band_top_eV": {"300 K": [-0.12, -0.06, 0.0, 0.11], "600 K": [-0.31, -0.19, -0.06, 0.09], "900 K": [-0.45, -0.33, -0.16, 0.05]}, "conductivity_mass_in_electron_masses": {"300 K": [1.8, 1.8, 1.8, 2.1], "600 K": [2.1, 2.1, 2.2, 2.5], "900 K": [2.7, 2.7, 2.8, 3.2]}, "seebeck_mass_in_electron_masses": {"300 K": [2.7, 2.7, 2.8, 2.9], "600 K": [2.6, 2.6, 2.6, 2.4], "900 K": [2.4, 2.4, 2.4, 2.2]}, "highest_power_factor_over_relaxation_time_1e10_W_per_m_K2_s": {"300 K": 11, "600 K": 20, "900 K": 23}, "doping_at_that_power_factor_per_cm3": {"300 K": 4e+20, "600 K": 5e+20, "900 K": 7e+20}, "seebeck_coefficient_at_that_power_factor_microvolt_per_K": {"300 K": 137, "600 K": 175, "900 K": 188}, "gap_of_these_bands_eV": 0.76}, "structure": {"cell": {"a": 9.996, "b": 4.942, "c": 9.988, "beta": 116.16}, "sites": [["Ag", "4a", 0, 0, 0], ["Ag", "8f", 0.2369, 0.447, 0.0955], ["P", "4e", 0, 0.5084, 0.25], ["O", "8f", 0.084, 0.3278, 0.389], ["O", "8f", 0.1124, 0.312, 0.7224]], "relaxed_in": "r²SCAN", "starting_structure": "a guess, made by putting other elements into another crystal's structure, and relaxing or resizing it with learned potentials"}, "ground_state": {"method": "r²SCAN", "program": "dft", "energy_above_hull_meV_per_atom": 0, "magnetic_order": "none"}, "notes_on_the_results": {"notes": ["The undoped crystal's own electrons and holes change the coefficient by 10 μV/K or more up to 10¹⁸ per cm³ at 600 K and up to 10¹⁹ at 900 K, and the second set's often at heavier doping and lower temperature too. Those values, of which some even have their sign reversed, hang on the gap, and on giving electrons and holes the same relaxation time. r²SCAN usually makes a gap too narrow. HSE06 gives these bands a gap of 1.76 eV.", "The bands have a gap of 0.76 eV, against a gap of 0.76 eV without spin–orbit coupling.", "Within 0.3 eV of their top, the valence bands have maxima at a point near k = (0.01, 0.58, −0.01) (2 valleys). Here k is in the reciprocal axes of the conventional cell. Valleys with a barrier of under 15 meV between them count as one.", "The undoped values hang on the gap, and the coefficient above all on the assumption that electrons and holes have the same relaxation time. At 600 K they hold only for a perfect crystal, since a real one's defects can outnumber so few carriers. At 300 K the gap is too wide for the sums to give them."]}, "run_times": {"this_property": ["r²SCAN+SOC single point with band energies, 3 runs (16 atoms, 98 k-points): from 24 s (bands at 46 k-points) to 50 s (bands at 164 k-points) on 16 vCPUs (AMD EPYC), summing to 1.8 min.", "BoltzTraP2, band interpolation and Boltzmann transport (16 atoms, 8 bands, 227 irreducible k-points): 5 s on 4 vCPUs (AMD EPYC).", "BoltzTraP2, band interpolation and search for valleys (16 atoms, 8 bands, 227 irreducible k-points): 3 s on 4 vCPUs (AMD EPYC).", "Together these used 29 vCPU-minutes."]}}